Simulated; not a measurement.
{"reaction": "AlF3 + BBr3 → AlBrF2 + BBr2F", "what": "Exchange of ligands in the gas: F on Al changes places with Br on the B of BBr3.", "about": "One reaction of two uncharged molecules in the gas. The first is a precursor for atomic layer or chemical vapour deposition, a fragment of one or the product of its earlier exchanges, and the other a co-reactant, etchant, by-product or radical that it may meet. Such reactions run where doses overlap, and are only analogues of those on a surface. The reaction was listed by rule, so the same pair may react faster in another way, and its molecules may never have been made. Each is taken as a monomer, though some, such as BH3 and many of Al's, dimerise. Formulas show which atoms are joined, and no multiple bonds.", "method": {"program": "PySCF 2.15.1, in Gaussian basis sets with density fitting. Elements beyond Kr have scalar-relativistic core potentials, and lighter ones no relativity.", "search": "The learned potential OrbMol-v2 searched each molecule's shapes, conformers and spins. It sought the path from random guesses with the bonds half made, and by drawing the free molecules together, and followed each saddle down on both sides. Isomers of one complex are taken to interconvert freely.", "structures": "The lowest few forms of each molecule and the lowest path's saddles were relaxed in ωB97X-D3(BJ), in def2-TZVP with def2-SVP on C and H. So were that path's intermediates, and the reactants' complex and the deepest one where the potential binds them by over 34 kJ/mol, in one whole spin. That functional also gave the harmonic vibrations (by finite differences), the dipoles, the Mayer bond orders and the Hirshfeld charges, whose free atoms are spherical, spin-restricted Hartree–Fock ones.", "energies": "Single points on those structures in def2-TZVPD, with no counterpoise correction. ωB97M-V is the main method, and each molecule has the spin that is lowest in it. Open shells are unrestricted, and so is a singlet saddle, pair's complex or molecule with a partly filled d shell, where ωB97X-D3(BJ) finds that lower. Those states were tested for stability only in that functional, from which the others start. The d⁰ molecules of Cr, Ru and Os were tested too, unless a doubt says otherwise, but are taken as open shells only where all four functionals prefer that by 8 kJ/mol or more, since exact exchange favours it. Other singlet molecules are restricted and untested. r²SCAN has no exact exchange, and usually puts barriers too low. Spin–orbit coupling is left out, but for the levels of free O, OH and halogen atoms, which are from separate first-order PBE0 runs in our DFT code.", "CCSD(T)": "On restricted Hartree–Fock orbitals with a frozen core, in def2-TZVPP, plus MP2's change on going to def2-QZVPP. It isn't extrapolated to a complete basis. Transition metals' outer s and p shells, and the d shells of Ga to Br and In to I, are correlated in these valence bases with no counterpoise correction, which overbinds their saddles and complexes (by up to 26 kJ/mol, or 39%, in a few tests in MP2).", "thermal_terms": "Ideal gases at 1 bar, of rigid rotors with unscaled harmonic vibrations, each in one conformer. The entropy of modes under about 100 cm⁻¹ is damped by Grimme's formula. All the methods share these terms.", "rates": "Transition-state theory from the free reactants over each saddle, with Eckart's tunnelling. That is in series with their meeting, as hard spheres 5 Å across, and with the products' parting, by detailed balance with such a meeting (or for a single product, with its falling apart at kT/h). They're forward rates, in the limit of high pressure, with any complex in a steady state. An error of 10 kJ/mol changes one eightfold at 300 °C. The shared entropies' error can be tenfold too, and isn't in the spread."}, "known_errors": ["Against measurements on small molecules, ωB97M-V missed three of our five marks. Its reaction enthalpies are off by 7 kJ/mol on average (8%) in 27 cases with no transition metal, which passed, and by 20 (24%) in 14 with one, which missed. Its 16 rates of abstraction are off threefold on average, which passed. Its 12 other rates are off twentyfold, and their changes between like cases by 106%, which missed. The worst are its only two of transition metals: Ti(NMe2)4 with NH3 is ten million times too slow, for no known reason, and Fe(CO)4 with H2, which changes spin, 20,000 times too fast. Its 20 activation energies are off by 7 kJ/mol (42%), which missed. In that order CCSD(T), which lacks that Ti case, is off by 6%, 16%, elevenfold, eightfold and 21%. Four more cases have no calculated rate. Nearly all the rates are of silanes and germanes, and none is of Mo, W, Ru, Rh or Ir, nor of an exchange between centres, a silylation, an addition to an oxo or a transfer of O.", "In 47 random cases with a rate, most of them small, a separate search from other random starts gave one over ten times higher in 1 (2%), by 300,000 times, and over ten times lower in 2.", "DFT refines only the potential's lowest saddle for a stage, unless that fails. "], "molecules": {"AlF3": {"spin": "singlet", "reacting_bonds": ["Al–F 1.64 Å, order 1.15"], "charges_e": ["Al +0.86"], "dipole_D": 0.0, "symmetry_number": 6}, "BBr3": {"spin": "singlet", "reacting_bonds": ["B–Br 1.89 Å, order 1.38"], "charges_e": ["B +0.09"], "dipole_D": 0.0, "symmetry_number": 6}, "AlBrF2": {"spin": "singlet", "reacting_bonds": ["Al–Br 2.21 Å, order 1.27"], "charges_e": ["Al +0.71"], "dipole_D": 0.61, "symmetry_number": 2}, "BBr2F": {"spin": "singlet", "reacting_bonds": ["B–F 1.31 Å, order 1.29"], "charges_e": ["B +0.20"], "dipole_D": 0.29, "symmetry_number": 2}}, "reaction_enthalpy_at_298_K_kJ_mol": {"ωB97M-V": -47.9, "PW6B95-D3(BJ)": -45.4, "PBE0-D3(BJ)": -44.9, "r²SCAN-D4": -46.3, "CCSD(T)": -37.4, "range": "10.5 kJ/mol, 24% of their mean size", "signs": "agree"}, "of_which_zero_point_kJ_mol": 1.9, "reaction_entropy_at_298_K_J_mol_K": 19.6, "ωB97M-V_reaction_free_energy_at_1_bar_kJ_mol": {"100 °C": -55.2, "200 °C": -57.2, "300 °C": -59.2, "400 °C": -61.1}, "paths": [{"whole_spin": "singlet", "tries": 64, "path": "The lowest found. A lower one may exist.", "stages": [{"no_barrier": "On the potential the free reactants can fall together into an intermediate with both the old and the new bonds with no barrier. ωB97X-D3(BJ) single points at 21 places on that approach, from +0 to -93 kJ/mol over those molecules in their lowest spins, show none over 4 kJ/mol, though one between two of them wouldn't show, and that functional and basis tend to bind more than ωB97M-V does."}, {"saddle_between": "an intermediate with both the old and the new bonds and the products' complex, by descents in DFT", "imaginary_mode_cm-1": "179i", "enthalpy_over_the_free_reactants_at_298_K_kJ_mol": {"ωB97M-V": -76.2, "PW6B95-D3(BJ)": -74.6, "PBE0-D3(BJ)": -74.7, "r²SCAN-D4": -77.6, "CCSD(T)": -66.0, "range": "11.6 kJ/mol, 16% of their mean size", "signs": "agree"}, "of_which_zero_point_kJ_mol": 2.3, "entropy_at_298_K_J_mol_K": -161.1, "parting": ["Al–F 1.88 Å, order 0.49", "B–Br 2.45 Å, order 0.47"], "forming": ["Al–Br 2.31 Å, order 0.90", "B–F 1.45 Å, order 0.80"], "charge_on_the_first_reactants_atoms_e": -0.05, "structure_Å": "Al 0.00 0.00 0.00; F -0.69 1.14 -0.95; F 0.95 -1.18 -0.63; F -1.44 -0.90 0.83; Br 0.56 0.68 2.13; B -1.43 -0.74 2.27; Br -0.87 -2.30 3.20; Br -2.81 0.40 2.91"}], "lowest_complexes_found": [{"what": "the products' complex", "enthalpy_over_the_free_reactants_at_298_K_kJ_mol": {"ωB97M-V": -127.4, "PW6B95-D3(BJ)": -125.0, "PBE0-D3(BJ)": -125.4, "r²SCAN-D4": -127.9, "range": "2.9 kJ/mol, 2% of their mean size", "signs": "agree"}, "entropy_at_298_K_J_mol_K": -149.4, "parting": ["Al–F 3.58 Å, order 0.00", "B–Br 4.32 Å, order 0.00"], "forming": ["Al–Br 2.22 Å, order 1.25", "B–F 1.32 Å, order 1.31"], "other_bonds_between_the_two": ["Al–Br 2.34 Å, order 0.82", "F–B 1.48 Å, order 0.73"], "charge_on_the_first_reactants_atoms_e": -0.01}, {"what": "an intermediate with both the old and the new bonds", "enthalpy_over_the_free_reactants_at_298_K_kJ_mol": {"ωB97M-V": -73.5, "PW6B95-D3(BJ)": -71.1, "PBE0-D3(BJ)": -72.5, "r²SCAN-D4": -73.1, "range": "2.4 kJ/mol, 3% of their mean size", "signs": "agree"}, "entropy_at_298_K_J_mol_K": -154.7, "parting": ["Al–F 1.83 Å, order 0.58", "B–Br 2.21 Å, order 0.69"], "forming": ["Al–Br 2.35 Å, order 0.80", "B–F 1.50 Å, order 0.72"], "charge_on_the_first_reactants_atoms_e": -0.03}, {"what": "the reactants' complex", "enthalpy_over_the_free_reactants_at_298_K_kJ_mol": {"ωB97M-V": -43.3, "PW6B95-D3(BJ)": -46.6, "PBE0-D3(BJ)": -44.6, "r²SCAN-D4": -47.0, "range": "3.7 kJ/mol, 8% of their mean size", "signs": "agree"}, "entropy_at_298_K_J_mol_K": -141.3, "parting": ["Al–F 1.65 Å, order 1.08", "B–Br 1.94 Å, order 1.16"], "forming": ["Al–Br 2.58 Å, order 0.41", "B–F 3.76 Å, order 0.00"], "charge_on_the_first_reactants_atoms_e": -0.34}]}], "rates": {"°C": [100, 200, 300, 400], "log10_rate_constant_cm3_per_molecule_and_s": {"ωB97M-V": [-9.6, -9.5, -9.5, -9.5], "PW6B95-D3(BJ)": [-9.6, -9.5, -9.5, -9.5], "PBE0-D3(BJ)": [-9.6, -9.5, -9.5, -9.5], "r²SCAN-D4": [-9.6, -9.5, -9.5, -9.5], "CCSD(T)": [-9.6, -9.5, -9.5, -9.8], "range": [0.0, 0.0, 0.0, 0.3]}, "ωB97M-V_log10_chance_per_collision": [0.0, 0.0, 0.0, -0.1], "ωB97M-V_limited_at_300_°C_by": "the reactants' meeting, so this is only a ceiling, and the need to line up can make the real rate far lower", "ωB97M-V_tunnelling_factor_at_the_highest_saddle": [1.0, 1.0, 1.0, 1.0]}, "doubts": ["Some of these results are doubtful; see the notes after them."], "notes_on_the_results": {"doubts": ["Its highest saddle lies below the free reactants in electronic energy, where transition-state theory overstates the rate."]}, "run_times": ["search over shapes, conformers and spins, with the learned potential OrbMol-v2, 4 runs (4 atoms): 13 to 19 s each on 4 vCPUs (AMD EPYC, Intel Xeon).", "ωB97X-D3(BJ) relaxations and vibrations, and single points in four functionals, in PySCF, 2 runs (4 atoms): 55 to 125 s each on 4 vCPUs (AMD EPYC, Intel Xeon).", "ωB97X-D3(BJ) relaxations and vibrations, and single points in four functionals, in PySCF, 2 runs (4 atoms): 109 to 130 s each on 8 vCPUs (AMD EPYC).", "search for a reaction's path, with the learned potential OrbMol-v2 (8 atoms): 247 s on 16 vCPUs (AMD EPYC).", "ωB97X-D3(BJ) single points along a path, in PySCF (8 atoms): 330 s on 16 vCPUs (AMD EPYC).", "ωB97X-D3(BJ) saddle search and vibrations, and single points in four functionals, in PySCF (8 atoms): 2,835 s on 16 vCPUs (AMD EPYC).", "ωB97X-D3(BJ) relaxation of a complex, its vibrations, and single points in four functionals, in PySCF, 3 runs (8 atoms): 569 to 698 s each on 16 vCPUs (AMD EPYC, Intel Xeon).", "CCSD(T) in a triple-zeta basis, and MP2 in that and a quadruple-zeta one, in PySCF (8 atoms): 1,577 s on 32 vCPUs (AMD EPYC).", "CCSD(T) in a triple-zeta basis, and MP2 in that and a quadruple-zeta one, in PySCF (4 atoms): 43 s on 4 vCPUs (AMD EPYC).", "CCSD(T) in a triple-zeta basis, and MP2 in that and a quadruple-zeta one, in PySCF, 3 runs (4 atoms): 68 to 186 s each on 8 vCPUs (AMD EPYC)."]}